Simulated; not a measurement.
{"property": "local vibrational modes of a defect", "host": "Hf₀.₅Zr₀.₅O₂ in hafnia's polar orthorhombic form, with Hf and Zr in alternate (001) planes", "formula": "HfZrO4", "defect": "C on a site of O paired with N on a site of O", "symbol": "C_O–N_O", "charge": "+1", "space_group_of_the_host": "Pc", "series": ["Local modes of C on a site of O paired with another defect, in Hf₀.₅Zr₀.₅O₂ in hafnia's polar orthorhombic form, with Hf and Zr in alternate (001) planes", "Local modes of C_O–N_O in Hf₀.₅Zr₀.₅O₂ in hafnia's polar orthorhombic form, with Hf and Zr in alternate (001) planes, by charge", "Local modes of C_O–N_O(+1) across hosts"], "method": "Every value is calculated by DFT, and not measured, in the plane-wave PAW program VASP 6.6.1, and is in the meta-GGA r²SCAN unless it's under another method's name. The cell has 96 sites, on the lattice of r²SCAN in our DFT code, with one mean-value k-point, a cutoff of 500 eV and the PAW files C_GW_new, Hf_sv_GW, N_GW_new, O_GW_new and Zr_sv_GW. Its charge has a uniform background, and its forces no correction for that. Each run began with a rough one in PBEsol, from neutral atoms, whose mismatch in charge can set off a BRMIX warning there. The form and spin that it starts from were the lowest at this charge in HSE06, in a search of many sites, shapes and spins in our DFT code, on an earlier build, in which this charge is stable for some Fermi levels. That leaves out states whose carrier spreads into the host's bands. Such a search misses a lower form in about 4% of cases. r²SCAN relaxed that start, and moved each light atom (N#2 and C#1) by ±0.02 Å along three axes. The other force constants began as the perfect supercell's in r²SCAN, with guessed springs for new bonds. Those that a local mode needs were then calculated, by further moves along it, until at least 95% of it lay along calculated moves. That analysis is by our own code. To compare methods, the screened hybrid HSE06 and the GGAs PBEsol and RPBE were each set to relax the defect in that cell, and to move it there along the highest of those modes, up to three (only the highest of a degenerate set), allowing for a small change in their shape. All keep that one lattice. Each method's own would change its values. There is no dispersion term, spin–orbit coupling, temperature or zero-point expansion of the lattice.", "lab_check": "For modes of heavier atoms, r²SCAN passed a check against 45 measured lines in semiconductors, with none in an oxide. It found no mode for one. Its harmonic values of the rest were 2.0% off on average and 9% at worst, and its changes between defects in one host were 8% off, with the right sign in 269 of the 270 that were over 3%. HSE06 was about 2% off, and PBEsol and RPBE 3 to 4% too low. Over both H and heavier atoms, 45 isotope shifts were 4.6% off. Most of the measured lines were read in abstracts, reviews and tables, and no mode in a gap of the host's bands was among them.", "known_error": "In 95 defects in oxides, nitrides and other crystals with wide gaps, a cell of about twice this size changed local modes by 0.5% on average and 2.6% at most, but for one that relaxed otherwise. A 2×2×2 k-mesh changed those of about 120 defects by 0.2% on average and 3% at most. Harder PAW files at 950 eV changed 115 defects' modes by 0.5% on average and 7% at most. Moving every atom changed three defects' by at most 0.2%. A mode near a band's edge can count as local in one cell and not in another, and one can be missed if it's weakly localised, above all in a gap, or if it lies mostly on a displaced neighbour. Under 1,000 cm⁻¹ HSE06's values, which come from its forces, are now and then rough. ", "definitions": "A local mode here lies outside the perfect crystal's phonon bands (over 1% above their top, or in a gap and 2.5% clear of them), and has at least 30% of its kinetic energy on the light atoms and their neighbours. The defect's other atoms may have modes of their own, which are given apart, and only where they were calculated and lie over 2% above the bands. The point group is that of the atoms within about 3 Å of the defect, to 0.05 Å. Modes that it makes degenerate are given as one, at their mean, since the cell's shape and its k-points can split them, and can lower the point group too. Wavenumbers are harmonic unless they're called anharmonic, and are for each element's commonest isotope. Whether a mode shows in infrared absorption or Raman scattering isn't calculated. A light atom's force constants and own wavenumbers are with every other atom held, along its three principal axes, and aren't lines of a spectrum. Its quartiles are those of the wavenumbers among which its kinetic energy along that axis is shared once all atoms move. Inside the host's bands these are rough, since they rest mostly on the perfect crystal's force constants, and are no sharp lines. A small v is a vacancy.", "structure_in_r²SCAN": {"shape": "One C lies 0.77 Å from a 4-fold site of O, with 1 N at 1.31 Å, 2 Zr at 2.20 to 2.23 Å, 2 Hf at 2.51 to 2.89 Å and 5 O at 2.55 to 2.85 Å. One N lies 0.52 Å from a 4-fold site of O, with 1 C at 1.31 Å, 2 Zr at 2.17 to 2.22 Å, 2 Hf at 2.41 to 2.67 Å and 4 O at 2.70 to 2.80 Å. Those two atoms are 1.31 Å apart. Of the host's other atoms, these have drawn together: Zr–O from 3.23 to 2.66 Å.", "point_group": "C1", "atoms_Å": {"C#1": "0.000 0.000 0.000", "N#2": "-0.233 -0.164 1.282", "Zr#3": "-1.859 1.056 0.514", "Zr#4": "1.260 -1.703 0.692", "Hf#5": "-1.340 -1.468 2.976", "Hf#6": "1.345 0.834 -1.954", "O#7": "1.782 1.817 -0.162", "O#8": "-0.721 -2.482 -0.218", "Hf#9": "1.407 0.939 3.070", "O#10": "0.414 -2.512 2.459", "Hf#11": "-1.358 -1.606 -1.981"}, "largest_force_left_eV/Å": 0.01}, "electrons_in_r²SCAN": {"net_spin_μB": 0, "least_gap_within_one_spin_at_the_k_point_eV": 1.71, "energies_of_other_net_spins_above_it_unrelaxed_eV": {"2 μB": 1.2}}, "top_of_the_host's_phonon_bands_in_r²SCAN": "784 cm⁻¹, from the force constants of a perfect cell of 144 sites. Those lack the long-range field of the longest longitudinal optical waves, which may lie higher, or in a gap. Without that field a gap among the optical bands can also close, and a mode in it then isn't listed.", "local_modes": [{"r²SCAN_wavenumber_cm⁻¹": 1383, "degeneracy": 1, "lies": "76% above the host's phonon bands", "motion": "It mainly stretches N#2–C#1.", "shares_of_its_kinetic_energy": {"C#1": 0.54, "N#2": 0.46}, "moves_for_a_longest_of_1": {"C#1": "0.18 0.14 -0.97", "N#2": "-0.15 -0.13 0.83"}, "changes_of_bonds_with_those_moves": {"C#1–N#2": 1.85, "N#2–Zr#3": 0.27, "N#2–Zr#4": 0.24, "N#2–Hf#5": -0.72, "N#2–Hf#9": -0.41, "N#2–O#10": -0.45, "C#1–Zr#3": 0.33, "C#1–Zr#4": 0.31, "C#1–Hf#6": -0.9, "C#1–O#7": -0.27, "C#1–O#8": 0.11, "C#1–Hf#11": -0.5}, "isotopes_in_r²SCAN": [{"change": "¹⁵N in place of ¹⁴N at N#2", "wavenumber_cm⁻¹": 1362, "shift_cm⁻¹": -21.2}, {"change": "¹³C in place of ¹²C at C#1", "wavenumber_cm⁻¹": 1354, "shift_cm⁻¹": -29.0}], "by_method_cm⁻¹": {"r²SCAN": 1383, "HSE06": 1443, "PBEsol": 1372, "RPBE": 1350}, "methods'_range_as_%_of_their_mean": 6.7}], "light_atoms_in_r²SCAN": [{"atom": "N#2", "neighbours_Å": {"C#1": 1.313, "Zr#3": 2.173, "Zr#4": 2.223, "Hf#5": 2.408, "Hf#9": 2.665, "O#10": 2.704}, "principal_axes": [{"axis": "-0.15 -0.18 0.97", "force_constant_eV/Å²": 48.5, "own_wavenumber_cm⁻¹": 971, "quartiles_cm⁻¹": [310, 500, 1380]}, {"axis": "0.81 -0.59 0.02", "force_constant_eV/Å²": 18.7, "own_wavenumber_cm⁻¹": 602, "quartiles_cm⁻¹": [570, 610, 660]}, {"axis": "-0.57 -0.79 -0.24", "force_constant_eV/Å²": 6.34, "own_wavenumber_cm⁻¹": 351, "quartiles_cm⁻¹": [230, 320, 420]}]}, {"atom": "C#1", "neighbours_Å": {"N#2": 1.313, "Zr#3": 2.199, "Zr#4": 2.228, "Hf#6": 2.514, "O#7": 2.55, "O#8": 2.594, "Hf#11": 2.889}, "principal_axes": [{"axis": "-0.20 -0.13 0.97", "force_constant_eV/Å²": 48.1, "own_wavenumber_cm⁻¹": 1044, "quartiles_cm⁻¹": [330, 1380, 1380]}, {"axis": "0.78 -0.62 0.08", "force_constant_eV/Å²": 20.1, "own_wavenumber_cm⁻¹": 674, "quartiles_cm⁻¹": [660, 700, 740]}, {"axis": "-0.59 -0.77 -0.23", "force_constant_eV/Å²": 6.59, "own_wavenumber_cm⁻¹": 386, "quartiles_cm⁻¹": [320, 380, 440]}]}], "bonds_by_method_Å": {"C#1–N#2": {"r²SCAN": 1.313, "HSE06": 1.305, "PBEsol": 1.318, "RPBE": 1.325}}, "host_crystal": {"primitive_cell_Å": ["0.0000 5.0511 0.0000", "-0.0077 0.0000 5.0781", "5.2654 0.0000 -0.0080"], "supercell_matrices": {"96 sites": [[0, 0, 2], [1, 2, 0], [-2, 0, 1]]}}, "run_times": ["r²SCAN relaxation, force constants and local modes, in VASP, in the small cell (96 atoms): 3,336 s on 16 vCPUs (AMD EPYC).", "HSE06 relaxation and displacements, in VASP, in the small cell (96 atoms): 6,834 s on 32 vCPUs (AMD EPYC).", "PBEsol relaxation and displacements, in VASP, in the small cell (96 atoms): 916 s on 16 vCPUs (AMD EPYC).", "RPBE relaxation and displacements, in VASP, in the small cell (96 atoms): 1,207 s on 16 vCPUs (AMD EPYC).", "r²SCAN single point at another spin, in VASP, in the small cell (96 atoms): 449 s on 16 vCPUs (AMD EPYC)."]}